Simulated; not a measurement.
{"material": "Pnma Sb₂Se₃(100) on I-43m Li₃NbO₄(110)", "family": "junctions of semiconductors and insulators", "design": {"substrate": "Li3NbO4", "film": "Sb2Se3", "fit": 1}, "method": "One abrupt interface between two stoichiometric slabs in vacuum, at 0 K, with the film strained to the substrate. Indices are on the axes of each space group's standard setting. Each crystal was relaxed beforehand in r²SCAN+rVV10 in VASP. The learned potential PET-MAD ranked its faces and endings, and with D3 chose the arrangement, and but for magnetic metals and some other magnets set the film's thinning and inner displacements and each slab's far face, which DFT holds as they are. r²SCAN+rVV10 in our DFT code (PAW, 480 eV, dipole correction) relaxed up to 6 Å on each side of the interface, and the same atoms of each slab alone, for up to three pairs of endings. The values are those of the pair with the highest work of separation less the cost of its two cuts, which is the potential's less what the bare slabs gain in DFT. Band edges are those of the unstrained bulk crystals in HSE06, plus any spin–orbit shift from r²SCAN in VASP, lined up by the atoms' potentials in each slab's middle, and followed to the interface along any field there.", "check_against_measurements": {"summary": "The valence offsets were compared with published measurements on 103 pairs, whatever face was measured, and the conduction offsets on 40, many of them derived from measured gaps. They were 0.91 and 0.93 eV off (root mean square). Half of the valence offsets were within 0.38 eV, but 19 missed by over 1 eV, and the worst by 3.9 eV. Sorted afterwards, those with a face that is said to be made neutral by a partly filled plane, or with a warning of a field, did no better than predicting no change, and those with a gap of over 6 eV were about 1.2 eV off. The work and the dipole are unchecked. About a fifth of the library was added after this comparison: most of its magnets, ordered alloys and semimetals, every crystal of over 24 atoms, and those with Pr, Nd or a noble gas.", "properties": {"valence offset": {"bar": "missed, with a mean error in a change of 0.92 eV, against a bar of 0.35 and 1.76 for predicting no change", "least_change_taken_as_resolved": "0.95 eV"}, "conduction offset": {"bar": "missed, with a mean error in a change of 0.70 eV, against a bar of 0.35 and 1.42 for predicting no change", "least_change_taken_as_resolved": "0.95 eV"}}}, "warnings": ["Only those faces of Li₃NbO₄ that have small cells were tried, so it may have one of lower energy.", "Nothing tests how far the two crystals would react in time, or whether this interface could be grown. Other faces, endings or oxygen contents can give very different values."], "caution": "Some of these results are doubtful; see the notes after them.", "substrate": {"formula": "Li3NbO4", "space_group": "I-43m", "lattice_lengths_A": [8.359, 8.359, 8.359], "face": "(110)", "cells_in_the_ending": 1, "outer_planes_before_relaxing": "Li₂O₂, Li₃NbO₃ at 1.4 Å, O at 1.5 Å, Li₂Nb₂O₄ at 2.9 Å (the cut goes through a plane of Li₄O₄, and leaves it partly filled, with Li₂O₂)", "on_the_relaxed_bare_face": "each element's outermost atom lies at a depth of 0.0 Å for O, 0.2 Å for Li and 1.0 Å for Nb", "hse06_gap_eV": 5.48, "r2scan_rvv10_gap_without_spin_orbit_coupling_eV": 4.44, "spin_orbit_coupling_included": true, "bare_ionisation_energy_eV": 7.25, "bare_electron_affinity_eV": 1.77}, "film": {"formula": "Sb2Se3", "space_group": "Pnma", "lattice_lengths_A": [11.993, 3.991, 11.636], "face": "(100)", "cells_in_the_ending": 1, "outer_planes_before_relaxing": "Se, SbSe at 0.9 Å, SbSe at 2.0 Å, SbSe at 3.0 Å", "on_the_relaxed_bare_face": "each element's outermost atom lies at a depth of 0.0 Å for Se and 0.8 Å for Sb", "note": "The lattice lengths are the unstrained crystal's, and the bare levels the strained film's.", "hse06_gap_eV": 1.34, "r2scan_rvv10_gap_without_spin_orbit_coupling_eV": 1.12, "spin_orbit_coupling_included": true, "bare_ionisation_energy_eV": 5.56, "bare_electron_affinity_eV": 4.22}, "fit": "2 cells of Sb₂Se₃(100) on 2 of Li₃NbO₄(110), with [010] along [001], in 98.8 Å² and 272 atoms; the film is strained by +4.7% and +1.6% in the plane and −2.5% along its normal", "values": {"valence_offset_eV": 2.31, "conduction_offset_eV": -1.83, "work_of_separation_J_per_m2": 0.28, "shortest_distance_across_A": 2.26, "interface_dipole_eV": 0.62, "alignment": "straddling (type I), with the lower conduction edge in Sb₂Se₃ and the higher valence edge in Sb₂Se₃"}, "standard_errors": {}, "definitions": {"valence_offset_eV": "The film's valence edge less the substrate's.", "conduction_offset_eV": "The film's conduction edge less the substrate's.", "work_of_separation_J_per_m2": "The energy to part the interface into two relaxed slabs, with the film still strained.", "shortest_distance_across_A": "The shortest distance between an atom of the substrate and one of the film.", "interface_dipole_eV": "How far joining raises the film's levels against the substrate's, from where a common vacuum level puts them."}, "search": ["the learned potential PET-MAD, with D3's dispersion, relaxed 48 placings of 2 pairs of endings, and has a work of separation of 0.35 J/m² for this one", "Li₃NbO₄ ends, before relaxing and in one cell of its face, in Li₂O₂, Li₃NbO₃ at 1.4 Å, O at 1.5 Å, Li₂Nb₂O₄ at 2.9 Å (the cut goes through a plane of Li₄O₄, and leaves it partly filled, with Li₂O₂)", "Sb₂Se₃ ends, before relaxing and in one cell of its face, in Se, SbSe at 0.9 Å, SbSe at 2.0 Å, SbSe at 3.0 Å"], "other_endings": ["in the same DFT with Li₃NbO₄ ending in Li₂O₂, Li₃NbO₃ at 1.5 Å, O at 1.7 Å (the cut goes through a plane of Li₄O₄, and leaves it partly filled, with Li₂O₂), which ranks 0.07 J/m² behind: valence offset +2.44 eV, conduction offset −1.71 eV, dipole +0.73 eV and work of separation 0.32 J/m², with a bare ionisation energy of 7.27 eV for Li₃NbO₄ and Sb–O nearest across (its joined cell's furthest atom, of Sb, moved 0.64 Å)"], "bonding": "shortest distance across 2.26 Å (Sb–O, the film's atom first); contacts within 1.17 times their covalent radii and 0.7 Å of both atoms' shortest: Sb–O 1.0 per nm² at 2.26 Å, Se–Li 1.0 per nm² at 2.64 Å", "structure": {"cell_A": [[4.826, 6.825, 0.0], [-9.653, 6.825, 0.0], [0.0, 0.0, 56.0]], "symbols": "O O Li Li Nb Li Li O Li O O O Li Li Nb Nb O O O O O O O Li O Li Li Nb Li Li O O O O Li Li Nb Li Li O Li O O O Li Li Nb Nb O O O O O O O Li O Li Li Nb Li Li O O O O Li Li Nb Li Li O Li O O O Li Li Nb Nb O O O O O O O Li O Li Li Nb Li Li O O O O Li Li Nb Li Li O Li O O O Li Li Nb Nb O O O O O O O Li O Li Li Nb Li Li O O O O Li Li Nb Li Li O Li O O O Li Li Nb Nb O O O O O O O Li O Li Li Nb Li Li O O O O Li Li Nb Li Li O Li O O O Li Li Nb Nb O O O O O O O Li O Li Li Nb Li Li O O Se Sb Se Se Sb Sb Se Se Sb Se Se Sb Se Se Sb Sb Se Se Sb Se Se Sb Se Se Sb Sb Se Se Sb Se Se Sb Se Se Sb Sb Se Se Sb Se Se Sb Se Se Sb Sb Se Se Sb Se Se Sb Se Se Sb Sb Se Se Sb Se Se Sb Se Se Sb Sb Se Se Sb Se Se Sb Se Se Sb Sb Se Se Sb Se", "substrate_atoms": 192, "positions_from_the_learned_potential_A": [[2.94, 6.77, 7.06], [-4.25, 11.85, 7.06], [-5.15, 10.25, 7.27], [1.74, 5.38, 7.28], [-5.43, 12.79, 8.08], [-5.29, 7.61, 8.54], [-0.71, 4.37, 8.53], [-6.6, 11.14, 8.29], [-7.69, 9.6, 8.73], [-4.24, 9.33, 8.56], [0.56, 5.94, 8.57], [-9.1, 7.61, 8.59], [1.8, 5.01, 9.92], [-5.53, 10.19, 9.92], [-7.62, 6.81, 9.91], [-0.69, 1.91, 9.91], [-4.06, 6.83, 9.9], [-1.86, 5.27, 9.9], [0.56, 3.34, 9.87], [-6.69, 8.47, 9.87], [-9.1, 7.6, 11.27], [0.53, 6.02, 11.35], [-4.15, 9.33, 11.35], [-7.75, 9.51, 11.36], [-6.58, 11.17, 11.34], [-0.52, 4.25, 11.54], [-5.48, 7.76, 11.54], [4.15, 5.87, 11.56], [1.68, 5.17, 12.77], [-5.34, 10.13, 12.77], [-4.26, 11.99, 12.78], [3.07, 6.81, 12.78], [0.66, 3.39, 12.93], [-6.67, 8.58, 12.93], [-0.51, 6.72, 12.94], [-3.15, 8.58, 12.94], [1.73, 2.45, 14.14], [-0.66, 4.34, 14.2], [-5.34, 7.66, 14.2], [-9.0, 7.75, 14.35], [4.31, 6.1, 14.38], [0.66, 5.92, 14.39], [-4.29, 9.42, 14.39], [2.96, 4.19, 14.46], [-3.07, 8.37, 15.81], [-0.73, 6.72, 15.81], [-5.2, 10.24, 15.81], [1.73, 5.34, 15.81], [0.76, 3.41, 15.81], [-6.69, 8.68, 15.81], [2.98, 6.74, 15.81], [-4.29, 11.88, 15.81], [2.96, 4.19, 17.16], [-4.29, 9.42, 17.23], [0.66, 5.92, 17.23], [-5.34, 12.93, 17.24], [-9.0, 7.75, 17.27], [-5.34, 7.66, 17.43], [-0.66, 4.34, 17.43], [1.73, 2.45, 17.48], [-3.15, 8.58, 18.68], [-0.51, 6.72, 18.68], [-6.67, 8.58, 18.69], [0.66, 3.39, 18.69], [3.07, 6.81, 18.84], [-4.26, 11.99, 18.84], [-5.34, 10.13, 18.86], [1.68, 5.17, 18.86], [4.15, 5.87, 20.05], [-5.47, 7.76, 20.07], [-0.53, 4.25, 20.07], [-6.58, 11.17, 20.26], [1.9, 2.69, 20.26], [-4.15, 9.32, 20.29], [0.52, 6.02, 20.28], [-9.09, 7.6, 20.35], [1.78, 4.99, 21.67], [-5.54, 10.17, 21.71], [-0.38, 6.8, 21.72], [-0.68, 1.92, 21.72], [-4.06, 6.82, 21.74], [-1.85, 5.26, 21.73], [0.57, 3.33, 21.77], [-6.68, 8.48, 21.76], [-9.1, 7.59, 23.0], [0.57, 5.93, 23.06], [-4.24, 9.33, 23.09], [-7.69, 9.56, 22.95], [3.07, 4.36, 23.18], [-0.7, 4.36, 23.11], [-5.29, 7.61, 23.15], [-5.41, 12.7, 23.44], [1.76, 5.29, 24.32], [-5.02, 10.16, 24.63], [-4.22, 11.85, 24.47], [2.95, 6.79, 24.52], [-4.3, 6.77, 7.06], [-1.83, 5.03, 7.06], [-2.74, 3.43, 7.27], [-5.5, 5.38, 7.28], [-3.02, 5.96, 8.08], [1.95, 7.61, 8.54], [-3.12, 11.19, 8.53], [-4.18, 4.31, 8.29], [-0.45, 9.6, 8.73], [-1.82, 2.51, 8.56], [-6.68, 5.94, 8.57], [-1.86, 7.61, 8.59], [-5.44, 5.01, 9.92], [-3.12, 3.37, 9.92], [-0.38, 6.81, 9.91], [-3.1, 8.74, 9.91], [3.18, 6.83, 9.9], [-4.27, 12.1, 9.9], [-1.85, 10.16, 9.87], [0.55, 8.47, 9.87], [-1.86, 7.6, 11.27], [-6.71, 6.02, 11.35], [-1.74, 2.5, 11.35], [-0.51, 9.51, 11.36], [-4.17, 4.34, 11.34], [-2.93, 11.08, 11.54], [1.76, 7.76, 11.54], [-3.09, 5.87, 11.56], [-5.56, 5.17, 12.77], [-2.92, 3.31, 12.77], [-1.85, 5.16, 12.78], [-4.17, 6.81, 12.78], [-1.76, 10.22, 12.93], [0.57, 8.58, 12.93], [-7.75, 6.72, 12.94], [-0.73, 1.76, 12.94], [-0.68, 9.28, 14.14], [-3.07, 11.17, 14.2], [1.9, 7.66, 14.2], [-1.76, 7.75, 14.35], [-2.92, 6.1, 14.38], [-6.58, 5.92, 14.39], [-1.88, 2.59, 14.39], [-4.28, 4.19, 14.46], [-0.66, 1.55, 15.81], [-7.97, 6.72, 15.81], [-2.78, 3.41, 15.81], [-5.51, 5.34, 15.81], [-1.65, 10.24, 15.81], [0.55, 8.68, 15.81], [-4.26, 6.74, 15.81], [-1.88, 5.06, 15.81], [-4.28, 4.19, 17.16], [-1.88, 2.59, 17.23], [-6.58, 5.92, 17.23], [-2.92, 6.1, 17.24], [-1.76, 7.75, 17.27], [1.9, 7.66, 17.43], [-3.07, 11.17, 17.43], [-0.68, 9.28, 17.48], [-0.73, 1.76, 18.68], [-7.75, 6.72, 18.68], [0.57, 8.58, 18.69], [-1.76, 10.22, 18.69], [-4.17, 6.81, 18.84], [-1.85, 5.16, 18.84], [-2.92, 3.31, 18.86], [-5.56, 5.17, 18.86], [-3.09, 5.87, 20.07], [1.76, 7.76, 20.09], [-2.93, 11.06, 20.08], [-4.17, 4.34, 20.29], [-0.52, 9.51, 20.28], [-1.73, 2.51, 20.27], [-6.71, 6.02, 20.27], [-1.86, 7.6, 20.37], [-5.42, 5.01, 21.73], [-3.11, 3.37, 21.72], [-7.6, 6.83, 21.72], [-3.11, 8.73, 21.74], [3.17, 6.84, 21.7], [-4.26, 12.09, 21.72], [-1.85, 10.15, 21.77], [0.55, 8.46, 21.77], [-1.86, 7.59, 23.04], [-6.66, 5.95, 23.06], [-1.82, 2.5, 23.07], [-0.45, 9.58, 22.92], [-4.17, 4.31, 23.35], [-3.08, 11.18, 23.06], [1.94, 7.61, 23.05], [-3.02, 5.94, 23.56], [-5.53, 5.4, 24.44], [-2.73, 3.41, 24.41], [-1.82, 5.02, 24.61], [-4.28, 6.76, 24.58], [-0.72, 9.73, 48.94], [-5.73, 5.57, 48.16], [-1.88, 2.87, 48.14], [-3.79, 11.89, 47.12], [0.78, 8.66, 46.93], [0.4, 1.24, 46.14], [-4.97, 5.05, 45.76], [2.89, 7.18, 45.06], [-2.92, 11.23, 44.79], [-7.98, 7.17, 44.01], [0.46, 8.87, 43.05], [-1.71, 2.74, 42.31], [-5.56, 5.47, 42.07], [3.48, 6.74, 41.29], [-0.87, 9.82, 40.96], [-7.84, 7.09, 40.26], [-2.54, 3.34, 39.94], [-3.15, 11.44, 39.15], [2.63, 7.32, 38.92], [0.48, 1.21, 38.16], [-0.73, 9.74, 37.2], [-5.82, 5.61, 36.47], [-1.94, 2.92, 36.22], [-3.75, 11.88, 35.43], [0.62, 8.79, 35.11], [0.35, 1.28, 34.41], [-4.97, 5.04, 34.09], [2.88, 7.18, 33.3], [-2.9, 11.28, 33.06], [-7.98, 7.17, 32.31], [0.34, 8.58, 31.25], [-1.71, 2.23, 30.42], [-5.56, 5.19, 30.37], [3.46, 6.62, 29.42], [-1.01, 9.7, 29.18], [-7.91, 6.98, 28.48], [-2.72, 3.3, 28.21], [-3.16, 11.17, 27.43], [2.86, 7.05, 26.75], [0.55, 0.98, 26.31], [-3.13, 6.31, 48.94], [-3.31, 8.98, 48.16], [0.54, 6.28, 48.14], [-6.2, 8.48, 47.12], [-1.63, 5.25, 46.93], [2.82, 4.66, 46.14], [-2.56, 8.46, 45.76], [0.48, 3.76, 45.06], [-5.33, 7.81, 44.79], [-5.56, 10.58, 44.01], [-1.95, 5.46, 43.05], [0.71, 6.15, 42.31], [-3.15, 8.88, 42.07], [1.07, 3.33, 41.29], [-3.28, 6.41, 40.96], [-5.43, 10.5, 40.26], [-0.13, 6.75, 39.94], [-5.56, 8.03, 39.15], [0.22, 3.91, 38.92], [2.89, 4.63, 38.16], [-3.15, 6.33, 37.2], [-3.41, 9.03, 36.47], [0.48, 6.33, 36.22], [-6.16, 8.47, 35.43], [-1.8, 5.38, 35.11], [2.76, 4.7, 34.41], [-2.56, 8.46, 34.09], [0.47, 3.77, 33.3], [-5.32, 7.87, 33.06], [-5.56, 10.58, 32.31], [-1.96, 5.35, 31.39], [0.53, 5.98, 30.59], [-3.2, 8.76, 30.36], [0.93, 3.03, 29.53], [-3.21, 5.89, 29.19], [-5.06, 10.0, 28.83], [-0.27, 6.49, 28.16], [-5.61, 7.89, 27.33], [0.11, 3.91, 27.26], [2.74, 4.41, 26.59]], "relaxed_positions_A": [[2.94, 6.77, 7.06], [-4.25, 11.85, 7.06], [-5.15, 10.25, 7.27], [1.74, 5.38, 7.28], [-5.43, 12.79, 8.08], [-5.29, 7.61, 8.54], [-0.71, 4.37, 8.53], [-6.6, 11.14, 8.29], [-7.69, 9.6, 8.73], [-4.24, 9.33, 8.56], [0.56, 5.94, 8.57], [-9.1, 7.61, 8.59], [1.8, 5.01, 9.92], [-5.53, 10.19, 9.92], [-7.62, 6.81, 9.91], [-0.69, 1.91, 9.91], [-4.06, 6.83, 9.9], [-1.86, 5.27, 9.9], [0.56, 3.34, 9.87], [-6.69, 8.47, 9.87], [-9.1, 7.6, 11.27], [0.53, 6.02, 11.35], [-4.15, 9.33, 11.35], [-7.75, 9.51, 11.36], [-6.58, 11.17, 11.34], [-0.52, 4.25, 11.54], [-5.48, 7.76, 11.54], [4.15, 5.87, 11.56], [1.68, 5.17, 12.77], [-5.34, 10.13, 12.77], [-4.26, 11.99, 12.78], [3.07, 6.81, 12.78], [0.66, 3.39, 12.93], [-6.67, 8.58, 12.93], [-0.51, 6.72, 12.94], [-3.15, 8.58, 12.94], [1.73, 2.45, 14.14], [-0.66, 4.34, 14.2], [-5.34, 7.66, 14.2], [-9.0, 7.75, 14.35], [4.31, 6.1, 14.38], [0.66, 5.92, 14.39], [-4.29, 9.42, 14.39], [2.96, 4.19, 14.46], [-3.07, 8.37, 15.81], [-0.73, 6.72, 15.81], [-5.2, 10.24, 15.81], [1.73, 5.34, 15.81], [0.76, 3.41, 15.81], [-6.69, 8.68, 15.81], [2.98, 6.74, 15.81], [-4.29, 11.88, 15.81], [2.96, 4.19, 17.16], [-4.29, 9.42, 17.23], [0.66, 5.92, 17.23], [-5.34, 12.93, 17.24], [-9.0, 7.75, 17.27], [-5.34, 7.66, 17.43], [-0.66, 4.34, 17.43], [1.73, 2.45, 17.48], [-3.15, 8.58, 18.68], [-0.51, 6.72, 18.68], [-6.67, 8.58, 18.69], [0.66, 3.39, 18.69], [3.07, 6.81, 18.84], [-4.26, 11.99, 18.84], [-5.34, 10.13, 18.86], [1.68, 5.17, 18.86], [4.15, 5.87, 20.05], [-5.47, 7.76, 20.09], [-0.52, 4.24, 20.09], [-6.58, 11.17, 20.26], [1.9, 2.69, 20.27], [-4.14, 9.32, 20.29], [0.52, 6.02, 20.28], [-9.09, 7.6, 20.35], [1.78, 4.99, 21.68], [-5.53, 10.17, 21.72], [-0.38, 6.8, 21.73], [-0.68, 1.91, 21.73], [-4.07, 6.82, 21.74], [-1.85, 5.25, 21.74], [0.57, 3.33, 21.77], [-6.68, 8.47, 21.76], [-9.1, 7.58, 23.0], [0.57, 5.93, 23.07], [-4.23, 9.32, 23.1], [-7.69, 9.57, 22.95], [3.07, 4.35, 23.18], [-0.69, 4.35, 23.12], [-5.31, 7.62, 23.14], [-5.41, 12.69, 23.44], [1.76, 5.28, 24.33], [-5.01, 10.15, 24.65], [-4.22, 11.84, 24.47], [2.95, 6.77, 24.52], [-4.3, 6.77, 7.06], [-1.83, 5.03, 7.06], [-2.74, 3.43, 7.27], [-5.5, 5.38, 7.28], [-3.02, 5.96, 8.08], [1.95, 7.61, 8.54], [-3.12, 11.19, 8.53], [-4.18, 4.31, 8.29], [-0.45, 9.6, 8.73], [-1.82, 2.51, 8.56], [-6.68, 5.94, 8.57], [-1.86, 7.61, 8.59], [-5.44, 5.01, 9.92], [-3.12, 3.37, 9.92], [-0.38, 6.81, 9.91], [-3.1, 8.74, 9.91], [3.18, 6.83, 9.9], [-4.27, 12.1, 9.9], [-1.85, 10.16, 9.87], [0.55, 8.47, 9.87], [-1.86, 7.6, 11.27], [-6.71, 6.02, 11.35], [-1.74, 2.5, 11.35], [-0.51, 9.51, 11.36], [-4.17, 4.34, 11.34], [-2.93, 11.08, 11.54], [1.76, 7.76, 11.54], [-3.09, 5.87, 11.56], [-5.56, 5.17, 12.77], [-2.92, 3.31, 12.77], [-1.85, 5.16, 12.78], [-4.17, 6.81, 12.78], [-1.76, 10.22, 12.93], [0.57, 8.58, 12.93], [-7.75, 6.72, 12.94], [-0.73, 1.76, 12.94], [-0.68, 9.28, 14.14], [-3.07, 11.17, 14.2], [1.9, 7.66, 14.2], [-1.76, 7.75, 14.35], [-2.92, 6.1, 14.38], [-6.58, 5.92, 14.39], [-1.88, 2.59, 14.39], [-4.28, 4.19, 14.46], [-0.66, 1.55, 15.81], [-7.97, 6.72, 15.81], [-2.78, 3.41, 15.81], [-5.51, 5.34, 15.81], [-1.65, 10.24, 15.81], [0.55, 8.68, 15.81], [-4.26, 6.74, 15.81], [-1.88, 5.06, 15.81], [-4.28, 4.19, 17.16], [-1.88, 2.59, 17.23], [-6.58, 5.92, 17.23], [-2.92, 6.1, 17.24], [-1.76, 7.75, 17.27], [1.9, 7.66, 17.43], [-3.07, 11.17, 17.43], [-0.68, 9.28, 17.48], [-0.73, 1.76, 18.68], [-7.75, 6.72, 18.68], [0.57, 8.58, 18.69], [-1.76, 10.22, 18.69], [-4.17, 6.81, 18.84], [-1.85, 5.16, 18.84], [-2.92, 3.31, 18.86], [-5.56, 5.17, 18.86], [-3.09, 5.87, 20.07], [1.76, 7.75, 20.1], [-2.93, 11.06, 20.1], [-4.16, 4.34, 20.29], [-0.52, 9.51, 20.28], [-1.73, 2.5, 20.28], [-6.71, 6.02, 20.27], [-1.86, 7.6, 20.37], [-5.43, 5.01, 21.73], [-3.11, 3.37, 21.73], [-7.6, 6.83, 21.72], [-3.11, 8.72, 21.75], [3.17, 6.83, 21.7], [-4.26, 12.08, 21.71], [-1.85, 10.14, 21.78], [0.55, 8.45, 21.77], [-1.85, 7.59, 23.05], [-6.66, 5.95, 23.06], [-1.81, 2.5, 23.08], [-0.46, 9.57, 22.94], [-4.17, 4.31, 23.34], [-3.06, 11.17, 23.07], [1.93, 7.61, 23.07], [-3.02, 5.93, 23.56], [-5.53, 5.4, 24.44], [-2.74, 3.41, 24.42], [-1.82, 5.02, 24.6], [-4.27, 6.76, 24.57], [-0.75, 9.7, 48.92], [-5.76, 5.54, 48.14], [-1.91, 2.84, 48.12], [-3.82, 11.86, 47.1], [0.75, 8.63, 46.91], [0.37, 1.21, 46.12], [-5.0, 5.02, 45.74], [2.86, 7.15, 45.04], [-2.95, 11.2, 44.77], [-8.01, 7.14, 43.99], [0.43, 8.84, 43.03], [-1.74, 2.71, 42.29], [-5.59, 5.44, 42.05], [3.45, 6.71, 41.27], [-0.9, 9.79, 40.94], [-7.88, 7.06, 40.24], [-2.57, 3.31, 39.92], [-3.18, 11.41, 39.13], [2.6, 7.29, 38.89], [0.45, 1.18, 38.14], [-0.76, 9.71, 37.18], [-5.85, 5.58, 36.45], [-1.97, 2.89, 36.2], [-3.78, 11.85, 35.41], [0.58, 8.76, 35.09], [0.31, 1.25, 34.39], [-5.0, 5.01, 34.07], [2.85, 7.15, 33.28], [-2.94, 11.25, 33.04], [-8.01, 7.14, 32.29], [0.31, 8.61, 31.27], [-1.73, 2.25, 30.47], [-5.56, 5.21, 30.38], [3.44, 6.66, 29.43], [-1.04, 9.73, 29.18], [-7.94, 7.04, 28.54], [-2.71, 3.31, 28.24], [-3.15, 11.16, 27.46], [2.87, 7.06, 26.76], [0.57, 0.94, 26.33], [-3.17, 6.28, 48.92], [-3.34, 8.95, 48.14], [0.5, 6.25, 48.12], [-6.23, 8.45, 47.1], [-1.66, 5.22, 46.91], [2.78, 4.63, 46.12], [-2.59, 8.43, 45.74], [0.45, 3.73, 45.04], [-5.36, 7.78, 44.77], [-5.59, 10.55, 43.99], [-1.98, 5.43, 43.03], [0.67, 6.12, 42.29], [-3.18, 8.85, 42.05], [1.04, 3.3, 41.27], [-3.32, 6.38, 40.94], [-5.46, 10.47, 40.24], [-0.16, 6.72, 39.92], [-5.59, 8.0, 39.13], [0.19, 3.88, 38.89], [2.86, 4.6, 38.14], [-3.18, 6.3, 37.18], [-3.44, 9.0, 36.45], [0.44, 6.3, 36.2], [-6.2, 8.44, 35.41], [-1.83, 5.35, 35.09], [2.73, 4.67, 34.39], [-2.59, 8.43, 34.07], [0.44, 3.74, 33.28], [-5.35, 7.84, 33.04], [-5.59, 10.55, 32.29], [-2.0, 5.37, 31.41], [0.51, 6.01, 30.64], [-3.2, 8.75, 30.37], [0.92, 3.02, 29.57], [-3.21, 5.9, 29.19], [-5.07, 10.02, 28.84], [-0.27, 6.46, 28.19], [-5.63, 7.91, 27.35], [0.12, 3.91, 27.3], [2.76, 4.41, 26.62]], "largest_force_eV_per_A": 0.07}, "notes_on_the_results": {"warnings": ["Li₃NbO₄'s bare levels, and so the dipole, are those of its partly filled plane, and may be far from a real surface's. So may the line-up, where the crystals hardly bond."]}, "run_times": ["structure search with the learned potential PET-MAD and D3 (272 atoms): 1,516 s on 16 vCPUs (AMD EPYC).", "r²SCAN+rVV10 potentials and edges of a bulk crystal in our DFT code, 2 runs (20 to 32 atoms): 9 to 27 s each on 16 vCPUs (AMD EPYC).", "HSE06 band edges of a bulk crystal in our DFT code (32 atoms): 17 s on 60 vCPUs (AMD EPYC).", "HSE06 band edges of a bulk crystal in our DFT code (20 atoms): 43 s on 16 vCPUs (AMD EPYC).", "r²SCAN+rVV10 relaxation of a slab in our DFT code, 5 runs (80 to 272 atoms): 106 to 1,382 s each on 16 vCPUs (Intel Xeon).", "r²SCAN+rVV10 single point of a slab in our DFT code, 5 runs (80 to 272 atoms): 119 to 793 s each on 16 vCPUs (Intel Xeon)."]}